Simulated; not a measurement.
{"series": "Thermal ALD from MoH2Cp2 and HCOOH", "what_changes": "the film or its face", "about": "These values are gathered from the members' own records, and the series may have further members that aren't given here. A pair of members is compared in the methods that have both. The methods disagree on it if two put it in opposite orders, each by more than any stated margin, and it's otherwise too close to tell if one is within that margin. Signs are counted likewise. A percentage is null where the mean size is within the margin. Agreement between methods doesn't show that they're right.", "quantities": [{"quantity": "the lowest temperature at which the film grows, limited or not, in K", "methods_and_checks": ["Our own mean-field simulations of thermal ALD on one face of the film, every 25 °C from 50 to 650 °C, with rate constants from plane-wave DFT: rev-vdW-DF2's structures and vibrations, and each functional's single points. Doses are 10 Pa of the precursor for 2 s and 100 Pa of each co-reactant for 10 s. optB88-vdW is close kin to rev-vdW-DF2, and RPBE has no dispersion, which can give a molecule a false barrier to landing. The model has only the film's own surface and buries free carbon only where a quantity says so, so it can miss the decomposition that ends a real window. It assumes that by-products never return, so that an uphill cycle can run, that a dose of Si or B limits itself, and that just one layer of a compound film can react in a cycle, and mixes freely. It also assumes that H and a co-reactant's own species don't crowd the precursor's, though in DFT's layers they do. Many windows rest on that, so a note gives rev-vdW-DF2's value with shared crowding where it differs. Each cycle has its own list of steps, whose choice can change a carbon-bearing precursor's growth hundreds of times, and decide whether there is any. A full layer can jam, since a step's products need their whole size in it, which can give a false lack of growth. Growth can be very sensitive to those sizes: making one residue 7% smaller cut one cycle's a hundredfold, and giving fragments that differ only in H their own sizes, in place of one, moved some onsets by over 200 K, in several functionals alike. Growth counts as the film's where it's near its composition, the precursor doesn't go on depositing with its residues, and no one foreign solid stays favoured, with over one atom a nm² of its foreign elements on the face, through all the doses (in unlimited growth, the precursor's) of the last cycle, or of most of the last ones where they swing. One usually is after some dose, so a real film may be impure. Growth doesn't count as self-limited where a longer dose of the precursor, or of a co-reactant with Al or Zn, was found to raise the deposit steeply, to several layers. All four functionals put every checked deposition from a halide, a carbonyl or RuO4 too far uphill, by about half of its enthalpy's mean size, so a lack of growth, or etching, may be false even where they agree. This model missed our pass mark against published processes (70% of each outcome right, and temperatures within 50 K, better than guessing their median and 75% in order). So did an earlier version, whose cases guided its changes. It ran at its own doses, on flat faces, and is fitted to no case, but wasn't built blind to any. Growth counted, self-limited or not, at any temperature that the paper tried, unless one foreign solid stayed favoured. The figures are rev-vdW-DF2's. Its new cases are too few for a pass. Of 6 processes that grew the metal, it grew it in 3, but all of those are just old cases with one more dose. In 6 that grew an oxide or a nitride, it grew no metal, but nothing else either. For 7 precursors, its temperatures of decomposition were a mean 219 K from the published ones (42% of the absolute temperature; +162 K with its sign), or 120 K (23%; +40 K) if their carbon can become graphite, against 85 K for guessing their median. Many of the published ones are only upper bounds, and one is disputed. On the old cases, which are no test of the changes, it grew the metal in 19 of the 24 that did (RPBE in 4, and rev-vdW-DF2 in 2 if every adsorbate crowds every other), and wrongly in 3 of the 11 that didn't. It was off by 78 K (16%; +58 K) in 18 lowest reported temperatures of growth, against 47 K for guessing, and by 267 K (50%; +255 K) in 8 of decomposition, or 126 K (24%; +37 K) with graphite, against 86 K. Temperatures outside 50 to 650 °C count as those ends, and without graphite 9 of the 15 precursors didn't decompose below 650 °C. Most of the processes that grew the metal burn the ligands of Ru, Rh or Ir, and none confirms the model's growth from a chloride, or of a silicide or an aluminide. The model also missed our pass mark on published processes for Co, Cu, Ni, Pt, W and four nitrides, with no silicide or aluminide among them. They were listed beforehand, but the model was then changed after runs on closely related cycles, and a few weren't calculated. In rev-vdW-DF2 it grew the metal in 13 of 15 that did (7 if every adsorbate crowds every other, and 4 in RPBE), though two of those were only a Cu precursor's own decomposition. The count stayed at 13 until more of nitrogen's steps were added, which made it 14, but that came after these results had been seen, so the gain is no test. It grew the metal in just 2 of 12 more that had been set aside as poorer tests. It grew a conducting nitride in 2 of 10 that did, and only from 450 °C. Of 28 that gave an oxide, another nitride or nothing, it wrongly grew the conductor in 11 (4 with that crowding), and nothing in 14. With O₂ or O₃ as the only co-reactant, all 12 processes of Co, Cu, Ni and W really gave oxides, but it gave the metal in 7. It was off by a mean 122 K (23% of the absolute temperature; +89 K with its sign) in 11 lowest reported temperatures of growth, most of all on the nitrides, against 79 K for guessing their median. In 11 temperatures of decomposition, many only bounds and none on Cu or Ni, it was off by 264 K (51%; +264 K), or 135 K (26%; +84 K) with graphite, against 66 K. Those figures count as 650 °C the 2 that didn't grow below that, and the 7 that didn't decompose (1 with graphite)."], "members": [{"member": "Mo(110)", "note": "With shared crowding, none. The cycles already deposit from 723 K in rev-vdW-DF2 (solid C), 748 K in r²SCAN+rVV10 (solid C) and 648 K in RPBE (solid Mo2C), and only the favouring of that solid keeps this from counting. How much of it would form wasn't calculated. As the precursor lands, a ligand already lets go of much of its hold on the metal, so its binding includes that, and its first barriers aren't those of the whole molecule. Whether a search finds such a form is partly chance, and can make similar precursors' binding differ by over 2 eV. The precursor's carbon has no sink in the model's main runs, so any that stays shuts the face, and limits the growth by assumption. A lack of deposition by the precursor alone, or a window's upper end, is therefore no sign that it's stable. In the other limit, if its carbon can also become graphite with no barrier, which may be too easy, the precursor alone first goes on depositing at 75 °C in rev-vdW-DF2. Only bare C atoms and chains become graphite, so any other fragments can jam the face, and delay that by over 100 K.", "rev-vdW-DF2": 748.0, "r²SCAN+rVV10": 798.0, "optB88-vdW": 773.0, "RPBE": 673.0}, {"member": "Mo(111)", "note": "With shared crowding, none. The cycles already deposit from 523 K in rev-vdW-DF2 (solid MoC), 523 K in r²SCAN+rVV10 (solid MoC) and 448 K in optB88-vdW (solid C), and only the favouring of that solid keeps this from counting. How much of it would form wasn't calculated. As the precursor lands, a ligand already lets go of much of its hold on the metal, so its binding includes that, and its first barriers aren't those of the whole molecule. Whether a search finds such a form is partly chance, and can make similar precursors' binding differ by over 2 eV. The precursor's carbon has no sink in the model's main runs, so any that stays shuts the face, and limits the growth by assumption. A lack of deposition by the precursor alone, or a window's upper end, is therefore no sign that it's stable. In the other limit, if its carbon can also become graphite with no barrier, which may be too easy, the precursor alone first goes on depositing at 125 °C in rev-vdW-DF2. Only bare C atoms and chains become graphite, so any other fragments can jam the face, and delay that by over 100 K. At 250 °C in rev-vdW-DF2; 150 °C in optB88-vdW the cycles don't settle, but swing, and their mean is given. Such swings need the model's uniform layer, and may not be real. Near or below the simulated amounts of O*, DFT's layers rebuild the face or react, so their saturation is unsure, and a real face may go on reacting.", "rev-vdW-DF2": 823.0, "r²SCAN+rVV10": 823.0, "optB88-vdW": 873.0, "RPBE": 673.0}, {"member": "Mo(321)", "note": "With shared crowding, none. At 400 °C rev-vdW-DF2 favours solid C after MoH2Cp2, by 0.63 eV an atom; and MoO2 after HCOOH, by 0.60 eV an atom. The model keeps such atoms on top, for another dose to remove, so a real film may be less pure, or that solid. In the model all sites are alike, and each fragment and top has the best place that was found, so on this face every site can act as the step's edge, and the terraces have no paths of their own. As the precursor lands, a ligand already lets go of much of its hold on the metal, so its binding includes that, and its first barriers aren't those of the whole molecule. Whether a search finds such a form is partly chance, and can make similar precursors' binding differ by over 2 eV. The precursor's carbon has no sink in the model's main runs, so any that stays shuts the face, and limits the growth by assumption. A lack of deposition by the precursor alone, or a window's upper end, is therefore no sign that it's stable. In the other limit, if its carbon can also become graphite with no barrier, which may be too easy, the precursor alone first goes on depositing at 150 °C in rev-vdW-DF2. Only bare C atoms and chains become graphite, so any other fragments can jam the face, and delay that by over 100 K. At 375 °C in r²SCAN+rVV10, where no growth is given, Mo starts to deposit within 200 more cycles, though perhaps not as the pure film. A functional was run so long at one temperature at most, so growth may start late at others too. Near or below the simulated amounts of C* and O*, DFT's layers rebuild the face or react, so their saturation is unsure, and a real face may go on reacting.", "rev-vdW-DF2": 648.0, "r²SCAN+rVV10": 673.0, "optB88-vdW": 673.0, "RPBE": 798.0}], "agreement": {"margin": 25.0, "all methods but RPBE": {"on_each_member's_sign": {"agree": 3, "disagree": 0}, "on_each_pair's_order": {"agree": 2, "disagree": 0, "too_close_to_tell": 1}}, "all methods": {"on_each_member's_sign": {"agree": 3, "disagree": 0}, "on_each_pair's_order": {"agree": 0, "disagree": 2, "too_close_to_tell": 1}}, "r²SCAN+rVV10 against rev-vdW-DF2": {"on_each_member's_sign": {"agree": 3, "disagree": 0}, "on_each_pair's_order": {"agree": 2, "disagree": 0, "too_close_to_tell": 1}, "mean_difference": 25.0, "mean_absolute_difference_as_percent_of_the_mean_size": 3.4, "mean_absolute_difference_in_changes_between_members_as_percent_of_their_mean_size": 28.6}, "optB88-vdW against rev-vdW-DF2": {"on_each_member's_sign": {"agree": 3, "disagree": 0}, "on_each_pair's_order": {"agree": 3, "disagree": 0}, "mean_difference": 33.3, "mean_absolute_difference_as_percent_of_the_mean_size": 4.5, "mean_absolute_difference_in_changes_between_members_as_percent_of_their_mean_size": 14.3}, "RPBE against rev-vdW-DF2": {"on_each_member's_sign": {"agree": 3, "disagree": 0}, "on_each_pair's_order": {"agree": 0, "disagree": 2, "too_close_to_tell": 1}, "mean_difference": -25.0, "mean_absolute_difference_as_percent_of_the_mean_size": 16.9, "mean_absolute_difference_in_changes_between_members_as_percent_of_their_mean_size": 171.4}}}, {"quantity": "the lowest temperature at which one dose of the precursor by itself leaves a C atom a nm² in broken ligands, in K", "methods_and_checks": ["Our own mean-field simulations of thermal ALD on one face of the film, every 25 °C from 50 to 650 °C, with rate constants from plane-wave DFT: rev-vdW-DF2's structures and vibrations, and each functional's single points. Doses are 10 Pa of the precursor for 2 s and 100 Pa of each co-reactant for 10 s. optB88-vdW is close kin to rev-vdW-DF2, and RPBE has no dispersion, which can give a molecule a false barrier to landing. The model has only the film's own surface and buries free carbon only where a quantity says so, so it can miss the decomposition that ends a real window. It assumes that by-products never return, so that an uphill cycle can run, that a dose of Si or B limits itself, and that just one layer of a compound film can react in a cycle, and mixes freely. It also assumes that H and a co-reactant's own species don't crowd the precursor's, though in DFT's layers they do. Many windows rest on that, so a note gives rev-vdW-DF2's value with shared crowding where it differs. Each cycle has its own list of steps, whose choice can change a carbon-bearing precursor's growth hundreds of times, and decide whether there is any. A full layer can jam, since a step's products need their whole size in it, which can give a false lack of growth. Growth can be very sensitive to those sizes: making one residue 7% smaller cut one cycle's a hundredfold, and giving fragments that differ only in H their own sizes, in place of one, moved some onsets by over 200 K, in several functionals alike. Growth counts as the film's where it's near its composition, the precursor doesn't go on depositing with its residues, and no one foreign solid stays favoured, with over one atom a nm² of its foreign elements on the face, through all the doses (in unlimited growth, the precursor's) of the last cycle, or of most of the last ones where they swing. One usually is after some dose, so a real film may be impure. Growth doesn't count as self-limited where a longer dose of the precursor, or of a co-reactant with Al or Zn, was found to raise the deposit steeply, to several layers. All four functionals put every checked deposition from a halide, a carbonyl or RuO4 too far uphill, by about half of its enthalpy's mean size, so a lack of growth, or etching, may be false even where they agree. This model missed our pass mark against published processes (70% of each outcome right, and temperatures within 50 K, better than guessing their median and 75% in order). So did an earlier version, whose cases guided its changes. It ran at its own doses, on flat faces, and is fitted to no case, but wasn't built blind to any. Growth counted, self-limited or not, at any temperature that the paper tried, unless one foreign solid stayed favoured. The figures are rev-vdW-DF2's. Its new cases are too few for a pass. Of 6 processes that grew the metal, it grew it in 3, but all of those are just old cases with one more dose. In 6 that grew an oxide or a nitride, it grew no metal, but nothing else either. For 7 precursors, its temperatures of decomposition were a mean 219 K from the published ones (42% of the absolute temperature; +162 K with its sign), or 120 K (23%; +40 K) if their carbon can become graphite, against 85 K for guessing their median. Many of the published ones are only upper bounds, and one is disputed. On the old cases, which are no test of the changes, it grew the metal in 19 of the 24 that did (RPBE in 4, and rev-vdW-DF2 in 2 if every adsorbate crowds every other), and wrongly in 3 of the 11 that didn't. It was off by 78 K (16%; +58 K) in 18 lowest reported temperatures of growth, against 47 K for guessing, and by 267 K (50%; +255 K) in 8 of decomposition, or 126 K (24%; +37 K) with graphite, against 86 K. Temperatures outside 50 to 650 °C count as those ends, and without graphite 9 of the 15 precursors didn't decompose below 650 °C. Most of the processes that grew the metal burn the ligands of Ru, Rh or Ir, and none confirms the model's growth from a chloride, or of a silicide or an aluminide. The model also missed our pass mark on published processes for Co, Cu, Ni, Pt, W and four nitrides, with no silicide or aluminide among them. They were listed beforehand, but the model was then changed after runs on closely related cycles, and a few weren't calculated. In rev-vdW-DF2 it grew the metal in 13 of 15 that did (7 if every adsorbate crowds every other, and 4 in RPBE), though two of those were only a Cu precursor's own decomposition. The count stayed at 13 until more of nitrogen's steps were added, which made it 14, but that came after these results had been seen, so the gain is no test. It grew the metal in just 2 of 12 more that had been set aside as poorer tests. It grew a conducting nitride in 2 of 10 that did, and only from 450 °C. Of 28 that gave an oxide, another nitride or nothing, it wrongly grew the conductor in 11 (4 with that crowding), and nothing in 14. With O₂ or O₃ as the only co-reactant, all 12 processes of Co, Cu, Ni and W really gave oxides, but it gave the metal in 7. It was off by a mean 122 K (23% of the absolute temperature; +89 K with its sign) in 11 lowest reported temperatures of growth, most of all on the nitrides, against 79 K for guessing their median. In 11 temperatures of decomposition, many only bounds and none on Cu or Ni, it was off by 264 K (51%; +264 K), or 135 K (26%; +84 K) with graphite, against 66 K. Those figures count as 650 °C the 2 that didn't grow below that, and the 7 that didn't decompose (1 with graphite)."], "members": [{"member": "Mo(110)", "note": "Perhaps lower in rev-vdW-DF2, r²SCAN+rVV10, optB88-vdW and RPBE. As the precursor lands, a ligand already lets go of much of its hold on the metal, so its binding includes that, and its first barriers aren't those of the whole molecule. Whether a search finds such a form is partly chance, and can make similar precursors' binding differ by over 2 eV. The precursor's carbon has no sink in the model's main runs, so any that stays shuts the face, and limits the growth by assumption. A lack of deposition by the precursor alone, or a window's upper end, is therefore no sign that it's stable. In the other limit, if its carbon can also become graphite with no barrier, which may be too easy, the precursor alone first goes on depositing at 75 °C in rev-vdW-DF2. Only bare C atoms and chains become graphite, so any other fragments can jam the face, and delay that by over 100 K.", "rev-vdW-DF2": 323.0, "r²SCAN+rVV10": 323.0, "optB88-vdW": 323.0, "RPBE": 323.0}, {"member": "Mo(111)", "note": "Perhaps lower in rev-vdW-DF2, r²SCAN+rVV10, optB88-vdW and RPBE. With shared crowding, 373 K. As the precursor lands, a ligand already lets go of much of its hold on the metal, so its binding includes that, and its first barriers aren't those of the whole molecule. Whether a search finds such a form is partly chance, and can make similar precursors' binding differ by over 2 eV. The precursor's carbon has no sink in the model's main runs, so any that stays shuts the face, and limits the growth by assumption. A lack of deposition by the precursor alone, or a window's upper end, is therefore no sign that it's stable. In the other limit, if its carbon can also become graphite with no barrier, which may be too easy, the precursor alone first goes on depositing at 125 °C in rev-vdW-DF2. Only bare C atoms and chains become graphite, so any other fragments can jam the face, and delay that by over 100 K.", "rev-vdW-DF2": 323.0, "r²SCAN+rVV10": 323.0, "optB88-vdW": 323.0, "RPBE": 323.0}, {"member": "Mo(321)", "note": "Perhaps lower in rev-vdW-DF2, r²SCAN+rVV10, optB88-vdW and RPBE. In the model all sites are alike, and each fragment and top has the best place that was found, so on this face every site can act as the step's edge, and the terraces have no paths of their own. As the precursor lands, a ligand already lets go of much of its hold on the metal, so its binding includes that, and its first barriers aren't those of the whole molecule. Whether a search finds such a form is partly chance, and can make similar precursors' binding differ by over 2 eV. The precursor's carbon has no sink in the model's main runs, so any that stays shuts the face, and limits the growth by assumption. A lack of deposition by the precursor alone, or a window's upper end, is therefore no sign that it's stable. In the other limit, if its carbon can also become graphite with no barrier, which may be too easy, the precursor alone first goes on depositing at 150 °C in rev-vdW-DF2. Only bare C atoms and chains become graphite, so any other fragments can jam the face, and delay that by over 100 K. Near or below the simulated amounts of C*, DFT's layers rebuild the face or react, so their saturation is unsure, and a real face may go on reacting.", "rev-vdW-DF2": 323.0, "r²SCAN+rVV10": 323.0, "optB88-vdW": 323.0, "RPBE": 323.0}], "agreement": {"margin": 25.0, "all methods but RPBE": {"on_each_member's_sign": {"agree": 3, "disagree": 0}, "on_each_pair's_order": {"agree": 0, "disagree": 0, "too_close_to_tell": 3}}, "all methods": {"on_each_member's_sign": {"agree": 3, "disagree": 0}, "on_each_pair's_order": {"agree": 0, "disagree": 0, "too_close_to_tell": 3}}, "r²SCAN+rVV10 against rev-vdW-DF2": {"on_each_member's_sign": {"agree": 3, "disagree": 0}, "on_each_pair's_order": {"agree": 0, "disagree": 0, "too_close_to_tell": 3}, "mean_difference": 0.0, "mean_absolute_difference_as_percent_of_the_mean_size": 0.0, "mean_absolute_difference_in_changes_between_members_as_percent_of_their_mean_size": null}, "optB88-vdW against rev-vdW-DF2": {"on_each_member's_sign": {"agree": 3, "disagree": 0}, "on_each_pair's_order": {"agree": 0, "disagree": 0, "too_close_to_tell": 3}, "mean_difference": 0.0, "mean_absolute_difference_as_percent_of_the_mean_size": 0.0, "mean_absolute_difference_in_changes_between_members_as_percent_of_their_mean_size": null}, "RPBE against rev-vdW-DF2": {"on_each_member's_sign": {"agree": 3, "disagree": 0}, "on_each_pair's_order": {"agree": 0, "disagree": 0, "too_close_to_tell": 3}, "mean_difference": 0.0, "mean_absolute_difference_as_percent_of_the_mean_size": 0.0, "mean_absolute_difference_in_changes_between_members_as_percent_of_their_mean_size": null}}}, {"quantity": "the lowest temperature at which the precursor by itself goes on depositing if its carbon can also become graphite with no barrier, in K", "methods_and_checks": ["Our own mean-field simulations of thermal ALD on one face of the film, every 25 °C from 50 to 650 °C, with rate constants from plane-wave DFT: rev-vdW-DF2's structures and vibrations, and each functional's single points. Doses are 10 Pa of the precursor for 2 s and 100 Pa of each co-reactant for 10 s. optB88-vdW is close kin to rev-vdW-DF2, and RPBE has no dispersion, which can give a molecule a false barrier to landing. The model has only the film's own surface and buries free carbon only where a quantity says so, so it can miss the decomposition that ends a real window. It assumes that by-products never return, so that an uphill cycle can run, that a dose of Si or B limits itself, and that just one layer of a compound film can react in a cycle, and mixes freely. It also assumes that H and a co-reactant's own species don't crowd the precursor's, though in DFT's layers they do. Many windows rest on that, so a note gives rev-vdW-DF2's value with shared crowding where it differs. Each cycle has its own list of steps, whose choice can change a carbon-bearing precursor's growth hundreds of times, and decide whether there is any. A full layer can jam, since a step's products need their whole size in it, which can give a false lack of growth. Growth can be very sensitive to those sizes: making one residue 7% smaller cut one cycle's a hundredfold, and giving fragments that differ only in H their own sizes, in place of one, moved some onsets by over 200 K, in several functionals alike. Growth counts as the film's where it's near its composition, the precursor doesn't go on depositing with its residues, and no one foreign solid stays favoured, with over one atom a nm² of its foreign elements on the face, through all the doses (in unlimited growth, the precursor's) of the last cycle, or of most of the last ones where they swing. One usually is after some dose, so a real film may be impure. Growth doesn't count as self-limited where a longer dose of the precursor, or of a co-reactant with Al or Zn, was found to raise the deposit steeply, to several layers. All four functionals put every checked deposition from a halide, a carbonyl or RuO4 too far uphill, by about half of its enthalpy's mean size, so a lack of growth, or etching, may be false even where they agree. This model missed our pass mark against published processes (70% of each outcome right, and temperatures within 50 K, better than guessing their median and 75% in order). So did an earlier version, whose cases guided its changes. It ran at its own doses, on flat faces, and is fitted to no case, but wasn't built blind to any. Growth counted, self-limited or not, at any temperature that the paper tried, unless one foreign solid stayed favoured. The figures are rev-vdW-DF2's. Its new cases are too few for a pass. Of 6 processes that grew the metal, it grew it in 3, but all of those are just old cases with one more dose. In 6 that grew an oxide or a nitride, it grew no metal, but nothing else either. For 7 precursors, its temperatures of decomposition were a mean 219 K from the published ones (42% of the absolute temperature; +162 K with its sign), or 120 K (23%; +40 K) if their carbon can become graphite, against 85 K for guessing their median. Many of the published ones are only upper bounds, and one is disputed. On the old cases, which are no test of the changes, it grew the metal in 19 of the 24 that did (RPBE in 4, and rev-vdW-DF2 in 2 if every adsorbate crowds every other), and wrongly in 3 of the 11 that didn't. It was off by 78 K (16%; +58 K) in 18 lowest reported temperatures of growth, against 47 K for guessing, and by 267 K (50%; +255 K) in 8 of decomposition, or 126 K (24%; +37 K) with graphite, against 86 K. Temperatures outside 50 to 650 °C count as those ends, and without graphite 9 of the 15 precursors didn't decompose below 650 °C. Most of the processes that grew the metal burn the ligands of Ru, Rh or Ir, and none confirms the model's growth from a chloride, or of a silicide or an aluminide. The model also missed our pass mark on published processes for Co, Cu, Ni, Pt, W and four nitrides, with no silicide or aluminide among them. They were listed beforehand, but the model was then changed after runs on closely related cycles, and a few weren't calculated. In rev-vdW-DF2 it grew the metal in 13 of 15 that did (7 if every adsorbate crowds every other, and 4 in RPBE), though two of those were only a Cu precursor's own decomposition. The count stayed at 13 until more of nitrogen's steps were added, which made it 14, but that came after these results had been seen, so the gain is no test. It grew the metal in just 2 of 12 more that had been set aside as poorer tests. It grew a conducting nitride in 2 of 10 that did, and only from 450 °C. Of 28 that gave an oxide, another nitride or nothing, it wrongly grew the conductor in 11 (4 with that crowding), and nothing in 14. With O₂ or O₃ as the only co-reactant, all 12 processes of Co, Cu, Ni and W really gave oxides, but it gave the metal in 7. It was off by a mean 122 K (23% of the absolute temperature; +89 K with its sign) in 11 lowest reported temperatures of growth, most of all on the nitrides, against 79 K for guessing their median. In 11 temperatures of decomposition, many only bounds and none on Cu or Ni, it was off by 264 K (51%; +264 K), or 135 K (26%; +84 K) with graphite, against 66 K. Those figures count as 650 °C the 2 that didn't grow below that, and the 7 that didn't decompose (1 with graphite)."], "members": [{"member": "Mo(110)", "note": "With shared crowding, 473 K. As the precursor lands, a ligand already lets go of much of its hold on the metal, so its binding includes that, and its first barriers aren't those of the whole molecule. Whether a search finds such a form is partly chance, and can make similar precursors' binding differ by over 2 eV. The precursor's carbon has no sink in the model's main runs, so any that stays shuts the face, and limits the growth by assumption. A lack of deposition by the precursor alone, or a window's upper end, is therefore no sign that it's stable. In the other limit, if its carbon can also become graphite with no barrier, which may be too easy, the precursor alone first goes on depositing at 75 °C in rev-vdW-DF2. Only bare C atoms and chains become graphite, so any other fragments can jam the face, and delay that by over 100 K.", "rev-vdW-DF2": 348.0, "r²SCAN+rVV10": 373.0, "optB88-vdW": 448.0, "RPBE": 373.0}, {"member": "Mo(111)", "note": "With shared crowding, 473 K. As the precursor lands, a ligand already lets go of much of its hold on the metal, so its binding includes that, and its first barriers aren't those of the whole molecule. Whether a search finds such a form is partly chance, and can make similar precursors' binding differ by over 2 eV. The precursor's carbon has no sink in the model's main runs, so any that stays shuts the face, and limits the growth by assumption. A lack of deposition by the precursor alone, or a window's upper end, is therefore no sign that it's stable. In the other limit, if its carbon can also become graphite with no barrier, which may be too easy, the precursor alone first goes on depositing at 125 °C in rev-vdW-DF2. Only bare C atoms and chains become graphite, so any other fragments can jam the face, and delay that by over 100 K.", "rev-vdW-DF2": 398.0, "r²SCAN+rVV10": 423.0, "optB88-vdW": 423.0, "RPBE": 448.0}, {"member": "Mo(321)", "note": "In the model all sites are alike, and each fragment and top has the best place that was found, so on this face every site can act as the step's edge, and the terraces have no paths of their own. As the precursor lands, a ligand already lets go of much of its hold on the metal, so its binding includes that, and its first barriers aren't those of the whole molecule. Whether a search finds such a form is partly chance, and can make similar precursors' binding differ by over 2 eV. The precursor's carbon has no sink in the model's main runs, so any that stays shuts the face, and limits the growth by assumption. A lack of deposition by the precursor alone, or a window's upper end, is therefore no sign that it's stable. In the other limit, if its carbon can also become graphite with no barrier, which may be too easy, the precursor alone first goes on depositing at 150 °C in rev-vdW-DF2. Only bare C atoms and chains become graphite, so any other fragments can jam the face, and delay that by over 100 K. Near or below the simulated amounts of C*, DFT's layers rebuild the face or react, so their saturation is unsure, and a real face may go on reacting.", "rev-vdW-DF2": 423.0, "r²SCAN+rVV10": 473.0, "optB88-vdW": 448.0, "RPBE": 498.0}], "agreement": {"margin": 25.0, "all methods but RPBE": {"on_each_member's_sign": {"agree": 3, "disagree": 0}, "on_each_pair's_order": {"agree": 0, "disagree": 0, "too_close_to_tell": 3}}, "all methods": {"on_each_member's_sign": {"agree": 3, "disagree": 0}, "on_each_pair's_order": {"agree": 0, "disagree": 0, "too_close_to_tell": 3}}, "r²SCAN+rVV10 against rev-vdW-DF2": {"on_each_member's_sign": {"agree": 3, "disagree": 0}, "on_each_pair's_order": {"agree": 2, "disagree": 0, "too_close_to_tell": 1}, "mean_difference": 33.3, "mean_absolute_difference_as_percent_of_the_mean_size": 8.6, "mean_absolute_difference_in_changes_between_members_as_percent_of_their_mean_size": 33.3}, "optB88-vdW against rev-vdW-DF2": {"on_each_member's_sign": {"agree": 3, "disagree": 0}, "on_each_pair's_order": {"agree": 0, "disagree": 0, "too_close_to_tell": 3}, "mean_difference": 50.0, "mean_absolute_difference_as_percent_of_the_mean_size": 12.8, "mean_absolute_difference_in_changes_between_members_as_percent_of_their_mean_size": 100.0}, "RPBE against rev-vdW-DF2": {"on_each_member's_sign": {"agree": 3, "disagree": 0}, "on_each_pair's_order": {"agree": 2, "disagree": 0, "too_close_to_tell": 1}, "mean_difference": 50.0, "mean_absolute_difference_as_percent_of_the_mean_size": 12.8, "mean_absolute_difference_in_changes_between_members_as_percent_of_their_mean_size": 66.7}}}, {"quantity": "the width of the film's window of self-limited growth up to 400 °C, in K (25 for each temperature in it)", "methods_and_checks": ["Our own mean-field simulations of thermal ALD on one face of the film, every 25 °C from 50 to 650 °C, with rate constants from plane-wave DFT: rev-vdW-DF2's structures and vibrations, and each functional's single points. Doses are 10 Pa of the precursor for 2 s and 100 Pa of each co-reactant for 10 s. optB88-vdW is close kin to rev-vdW-DF2, and RPBE has no dispersion, which can give a molecule a false barrier to landing. The model has only the film's own surface and buries free carbon only where a quantity says so, so it can miss the decomposition that ends a real window. It assumes that by-products never return, so that an uphill cycle can run, that a dose of Si or B limits itself, and that just one layer of a compound film can react in a cycle, and mixes freely. It also assumes that H and a co-reactant's own species don't crowd the precursor's, though in DFT's layers they do. Many windows rest on that, so a note gives rev-vdW-DF2's value with shared crowding where it differs. Each cycle has its own list of steps, whose choice can change a carbon-bearing precursor's growth hundreds of times, and decide whether there is any. A full layer can jam, since a step's products need their whole size in it, which can give a false lack of growth. Growth can be very sensitive to those sizes: making one residue 7% smaller cut one cycle's a hundredfold, and giving fragments that differ only in H their own sizes, in place of one, moved some onsets by over 200 K, in several functionals alike. Growth counts as the film's where it's near its composition, the precursor doesn't go on depositing with its residues, and no one foreign solid stays favoured, with over one atom a nm² of its foreign elements on the face, through all the doses (in unlimited growth, the precursor's) of the last cycle, or of most of the last ones where they swing. One usually is after some dose, so a real film may be impure. Growth doesn't count as self-limited where a longer dose of the precursor, or of a co-reactant with Al or Zn, was found to raise the deposit steeply, to several layers. All four functionals put every checked deposition from a halide, a carbonyl or RuO4 too far uphill, by about half of its enthalpy's mean size, so a lack of growth, or etching, may be false even where they agree. This model missed our pass mark against published processes (70% of each outcome right, and temperatures within 50 K, better than guessing their median and 75% in order). So did an earlier version, whose cases guided its changes. It ran at its own doses, on flat faces, and is fitted to no case, but wasn't built blind to any. Growth counted, self-limited or not, at any temperature that the paper tried, unless one foreign solid stayed favoured. The figures are rev-vdW-DF2's. Its new cases are too few for a pass. Of 6 processes that grew the metal, it grew it in 3, but all of those are just old cases with one more dose. In 6 that grew an oxide or a nitride, it grew no metal, but nothing else either. For 7 precursors, its temperatures of decomposition were a mean 219 K from the published ones (42% of the absolute temperature; +162 K with its sign), or 120 K (23%; +40 K) if their carbon can become graphite, against 85 K for guessing their median. Many of the published ones are only upper bounds, and one is disputed. On the old cases, which are no test of the changes, it grew the metal in 19 of the 24 that did (RPBE in 4, and rev-vdW-DF2 in 2 if every adsorbate crowds every other), and wrongly in 3 of the 11 that didn't. It was off by 78 K (16%; +58 K) in 18 lowest reported temperatures of growth, against 47 K for guessing, and by 267 K (50%; +255 K) in 8 of decomposition, or 126 K (24%; +37 K) with graphite, against 86 K. Temperatures outside 50 to 650 °C count as those ends, and without graphite 9 of the 15 precursors didn't decompose below 650 °C. Most of the processes that grew the metal burn the ligands of Ru, Rh or Ir, and none confirms the model's growth from a chloride, or of a silicide or an aluminide. The model also missed our pass mark on published processes for Co, Cu, Ni, Pt, W and four nitrides, with no silicide or aluminide among them. They were listed beforehand, but the model was then changed after runs on closely related cycles, and a few weren't calculated. In rev-vdW-DF2 it grew the metal in 13 of 15 that did (7 if every adsorbate crowds every other, and 4 in RPBE), though two of those were only a Cu precursor's own decomposition. The count stayed at 13 until more of nitrogen's steps were added, which made it 14, but that came after these results had been seen, so the gain is no test. It grew the metal in just 2 of 12 more that had been set aside as poorer tests. It grew a conducting nitride in 2 of 10 that did, and only from 450 °C. Of 28 that gave an oxide, another nitride or nothing, it wrongly grew the conductor in 11 (4 with that crowding), and nothing in 14. With O₂ or O₃ as the only co-reactant, all 12 processes of Co, Cu, Ni and W really gave oxides, but it gave the metal in 7. It was off by a mean 122 K (23% of the absolute temperature; +89 K with its sign) in 11 lowest reported temperatures of growth, most of all on the nitrides, against 79 K for guessing their median. In 11 temperatures of decomposition, many only bounds and none on Cu or Ni, it was off by 264 K (51%; +264 K), or 135 K (26%; +84 K) with graphite, against 66 K. Those figures count as 650 °C the 2 that didn't grow below that, and the 7 that didn't decompose (1 with graphite)."], "members": [{"member": "Mo(110)", "note": "As the precursor lands, a ligand already lets go of much of its hold on the metal, so its binding includes that, and its first barriers aren't those of the whole molecule. Whether a search finds such a form is partly chance, and can make similar precursors' binding differ by over 2 eV. The precursor's carbon has no sink in the model's main runs, so any that stays shuts the face, and limits the growth by assumption. A lack of deposition by the precursor alone, or a window's upper end, is therefore no sign that it's stable. In the other limit, if its carbon can also become graphite with no barrier, which may be too easy, the precursor alone first goes on depositing at 75 °C in rev-vdW-DF2. Only bare C atoms and chains become graphite, so any other fragments can jam the face, and delay that by over 100 K.", "rev-vdW-DF2": 0.0, "r²SCAN+rVV10": 0.0, "optB88-vdW": 0.0, "RPBE": 25.0}, {"member": "Mo(111)", "note": "As the precursor lands, a ligand already lets go of much of its hold on the metal, so its binding includes that, and its first barriers aren't those of the whole molecule. Whether a search finds such a form is partly chance, and can make similar precursors' binding differ by over 2 eV. The precursor's carbon has no sink in the model's main runs, so any that stays shuts the face, and limits the growth by assumption. A lack of deposition by the precursor alone, or a window's upper end, is therefore no sign that it's stable. In the other limit, if its carbon can also become graphite with no barrier, which may be too easy, the precursor alone first goes on depositing at 125 °C in rev-vdW-DF2. Only bare C atoms and chains become graphite, so any other fragments can jam the face, and delay that by over 100 K. At 250 °C in rev-vdW-DF2; 150 °C in optB88-vdW the cycles don't settle, but swing, and their mean is given. Such swings need the model's uniform layer, and may not be real. Near or below the simulated amounts of O*, DFT's layers rebuild the face or react, so their saturation is unsure, and a real face may go on reacting.", "rev-vdW-DF2": 0.0, "r²SCAN+rVV10": 0.0, "optB88-vdW": 0.0, "RPBE": 25.0}, {"member": "Mo(321)", "note": "With shared crowding, 0 K. The precursor's own deposition leaves 0 K of rev-vdW-DF2's window if its carbon can also become graphite with no barrier. At 400 °C rev-vdW-DF2 favours solid C after MoH2Cp2, by 0.63 eV an atom; and MoO2 after HCOOH, by 0.60 eV an atom. The model keeps such atoms on top, for another dose to remove, so a real film may be less pure, or that solid. In the model all sites are alike, and each fragment and top has the best place that was found, so on this face every site can act as the step's edge, and the terraces have no paths of their own. As the precursor lands, a ligand already lets go of much of its hold on the metal, so its binding includes that, and its first barriers aren't those of the whole molecule. Whether a search finds such a form is partly chance, and can make similar precursors' binding differ by over 2 eV. The precursor's carbon has no sink in the model's main runs, so any that stays shuts the face, and limits the growth by assumption. A lack of deposition by the precursor alone, or a window's upper end, is therefore no sign that it's stable. In the other limit, if its carbon can also become graphite with no barrier, which may be too easy, the precursor alone first goes on depositing at 150 °C in rev-vdW-DF2. Only bare C atoms and chains become graphite, so any other fragments can jam the face, and delay that by over 100 K. At 375 °C in r²SCAN+rVV10, where no growth is given, Mo starts to deposit within 200 more cycles, though perhaps not as the pure film. A functional was run so long at one temperature at most, so growth may start late at others too. Near or below the simulated amounts of C* and O*, DFT's layers rebuild the face or react, so their saturation is unsure, and a real face may go on reacting.", "rev-vdW-DF2": 50.0, "r²SCAN+rVV10": 25.0, "optB88-vdW": 25.0, "RPBE": 0.0}], "agreement": {"margin": 25.0, "all methods but RPBE": {"on_each_member's_sign": {"agree": 0, "disagree": 0, "too_close_to_tell": 3}, "on_each_pair's_order": {"agree": 0, "disagree": 0, "too_close_to_tell": 3}}, "all methods": {"on_each_member's_sign": {"agree": 0, "disagree": 0, "too_close_to_tell": 3}, "on_each_pair's_order": {"agree": 0, "disagree": 0, "too_close_to_tell": 3}}, "r²SCAN+rVV10 against rev-vdW-DF2": {"on_each_member's_sign": {"agree": 0, "disagree": 0, "too_close_to_tell": 3}, "on_each_pair's_order": {"agree": 0, "disagree": 0, "too_close_to_tell": 3}, "mean_difference": -8.33, "mean_absolute_difference_as_percent_of_the_mean_size": null, "mean_absolute_difference_in_changes_between_members_as_percent_of_their_mean_size": 50.0}, "optB88-vdW against rev-vdW-DF2": {"on_each_member's_sign": {"agree": 0, "disagree": 0, "too_close_to_tell": 3}, "on_each_pair's_order": {"agree": 0, "disagree": 0, "too_close_to_tell": 3}, "mean_difference": -8.33, "mean_absolute_difference_as_percent_of_the_mean_size": null, "mean_absolute_difference_in_changes_between_members_as_percent_of_their_mean_size": 50.0}, "RPBE against rev-vdW-DF2": {"on_each_member's_sign": {"agree": 0, "disagree": 0, "too_close_to_tell": 3}, "on_each_pair's_order": {"agree": 0, "disagree": 0, "too_close_to_tell": 3}, "mean_difference": 0.0, "mean_absolute_difference_as_percent_of_the_mean_size": null, "mean_absolute_difference_in_changes_between_members_as_percent_of_their_mean_size": 150.0}}}]}